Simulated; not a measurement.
{"material": "6H SiC(10-10) on Fm-3m PbSe(100)", "family": "junctions of semiconductors and insulators", "design": {"substrate": "PbSe", "film": "SiC 6H", "fit": 1}, "method": "One abrupt interface between two stoichiometric slabs in vacuum, at 0 K, with the film strained to the substrate. Indices are on the axes of each space group's standard setting. Each crystal was relaxed beforehand in r²SCAN+rVV10 in VASP. The learned potential PET-MAD ranked its faces and endings, and with D3 chose the arrangement, and but for magnetic metals and some other magnets set the film's thinning and inner displacements and each slab's far face, which DFT holds as they are. r²SCAN+rVV10 in our DFT code (PAW, 480 eV, dipole correction) relaxed up to 6 Å on each side of the interface, and the same atoms of each slab alone, for up to three pairs of endings. The values are those of the pair with the highest work of separation less the cost of its two cuts, which is the potential's less what the bare slabs gain in DFT. Band edges are those of the unstrained bulk crystals in HSE06, plus any spin–orbit shift, lined up by the atoms' potentials in each slab's middle, and followed to the interface along any field there. The spin–orbit shifts of PbSe are HSE06's own, on that build. They're how far the whole zone's edges move, against the mean potential, when the coupling is turned on.", "check_against_measurements": {"summary": "The valence offsets were compared with published measurements on 103 pairs, whatever face was measured, and the conduction offsets on 40, many of them derived from measured gaps. They were 0.91 and 0.93 eV off (root mean square). Half of the valence offsets were within 0.38 eV, but 19 missed by over 1 eV, and the worst by 3.9 eV. Sorted afterwards, those with a face that is said to be made neutral by a partly filled plane, or with a warning of a field, did no better than predicting no change, and those with a gap of over 6 eV were about 1.2 eV off. The work and the dipole are unchecked. About a fifth of the library was added after this comparison: most of its magnets, ordered alloys and semimetals, every crystal of over 24 atoms, and those with Pr, Nd or a noble gas.", "properties": {"valence offset": {"bar": "missed, with a mean error in a change of 0.92 eV, against a bar of 0.35 and 1.76 for predicting no change", "least_change_taken_as_resolved": "0.95 eV"}, "conduction offset": {"bar": "missed, with a mean error in a change of 0.70 eV, against a bar of 0.35 and 1.42 for predicting no change", "least_change_taken_as_resolved": "0.95 eV"}}}, "known_limit": "Our DFT code often warns that a k-mesh, which is shifted off Γ, lacks the crystal's symmetry. For 107 bulk crystals with that warning, the HSE06 gaps were within 0.1 eV of VASP's. Its effect on the slabs is untested.", "warnings": ["Nothing tests how far the two crystals would react in time, or whether this interface could be grown. Other faces, endings or oxygen contents can give very different values."], "caution": "Some of these results are doubtful; see the notes after them.", "substrate": {"formula": "PbSe", "space_group": "Fm-3m", "lattice_lengths_A": [6.145, 6.145, 6.145], "face": "(100)", "cells_in_the_ending": 1, "outer_planes_before_relaxing": "PbSe, PbSe at 3.1 Å", "on_the_relaxed_bare_face": "each element's outermost atom lies at a depth of 0.0 Å for Se and 0.1 Å for Pb", "hse06_gap_eV": 0.15, "r2scan_rvv10_gap_without_spin_orbit_coupling_eV": 0.57, "spin_orbit_coupling_included": true, "bare_ionisation_energy_eV": 4.51, "bare_electron_affinity_eV": 4.36}, "film": {"formula": "SiC", "space_group": "P6_3mc (6H)", "lattice_lengths_A": [3.074, 3.074, 15.086], "face": "(10-10)", "cells_in_the_ending": 1, "outer_planes_before_relaxing": "SiC, Si₂C₂ at 0.9 Å, Si₂C₂ at 1.8 Å, Si₂C₂ at 2.7 Å (the cut goes through a plane of Si₂C₂, and leaves it partly filled, with SiC)", "on_the_relaxed_bare_face": "each element's outermost atom lies at a depth of 0.0 Å for C and 0.0 Å for Si", "note": "The lattice lengths are the unstrained crystal's, and the bare levels the strained film's.", "hse06_gap_eV": 2.91, "r2scan_rvv10_gap_without_spin_orbit_coupling_eV": 2.36, "spin_orbit_coupling_included": false, "bare_ionisation_energy_eV": 6.47, "bare_electron_affinity_eV": 3.55}, "fit": "2 cells of SiC(10-10) on 5 of PbSe(100), with [1-210] along [001], in 94.4 Å² and 248 atoms; the film is strained by +1.8% and −0.1% in the plane and −0.1% along its normal", "values": {"valence_offset_eV": null, "conduction_offset_eV": null, "work_of_separation_J_per_m2": null, "shortest_distance_across_A": null, "interface_dipole_eV": null, "alignment": null}, "standard_errors": {}, "definitions": {"valence_offset_eV": "The film's valence edge less the substrate's.", "conduction_offset_eV": "The film's conduction edge less the substrate's.", "work_of_separation_J_per_m2": "The energy to part the interface into two relaxed slabs, with the film still strained.", "shortest_distance_across_A": "The shortest distance between an atom of the substrate and one of the film.", "interface_dipole_eV": "How far joining raises the film's levels against the substrate's, from where a common vacuum level puts them."}, "search": ["PbSe ends, before relaxing and in one cell of its face, in PbSe, PbSe at 3.1 Å", "SiC ends, before relaxing and in one cell of its face, in SiC, Si₂C₂ at 0.9 Å, Si₂C₂ at 1.8 Å, Si₂C₂ at 2.7 Å (the cut goes through a plane of Si₂C₂, and leaves it partly filled, with SiC)"], "other_endings": null, "bonding": null, "structure": {"cell_A": [[4.345, 4.345, 0.0], [-13.036, 8.69, 0.0], [0.0, 0.0, 56.0]], "symbols": "Pb Se Pb Se Pb Se Pb Se Pb Se Pb Se Pb Se Pb Se Pb Se Pb Se Pb Se Pb Se Pb Se Pb Se Pb Se Pb Se Pb Se Pb Se Pb Se Pb Se Pb Se Pb Se Pb Se Pb Se Pb Se Pb Se Pb Se Pb Se Pb Se Pb Se Pb Se Pb Se Pb Se Pb Se Pb Se Pb Se Pb Se Pb Se Pb Se Pb Se Si C Si Si C C Si Si C C Si Si C C Si Si C C Si Si C C Si Si C C Si Si C C Si Si C C Si Si C C Si Si C C Si Si C C Si Si C C Si Si C C Si Si C C Si Si C C Si Si C C Si Si C C Si Si C C Si Si C C Si Si C C Si C Si C Si Si C C Si Si C C Si Si C C Si Si C C Si Si C C Si Si C C Si Si C C Si Si C C Si Si C C Si Si C C Si Si C C Si Si C C Si Si C C Si Si C C Si Si C C Si Si C C Si Si C C Si Si C C Si Si C C Si Si C C Si C", "substrate_atoms": 80, "positions_from_the_learned_potential_A": [[-6.52, 10.86, 6.98], [-8.69, 8.68, 6.96], [-8.69, 8.69, 9.85], [-6.52, 10.86, 9.86], [-6.52, 10.86, 13.06], [-8.69, 8.69, 13.06], [-8.69, 8.69, 16.14], [-6.52, 10.86, 16.14], [-6.52, 10.86, 19.21], [-8.69, 8.69, 19.21], [-8.69, 8.69, 22.28], [-6.52, 10.86, 22.28], [-6.65, 10.93, 25.27], [-8.66, 8.69, 25.28], [-9.88, 9.83, 30.27], [-7.06, 11.14, 30.27], [-2.18, 6.52, 6.98], [-4.35, 4.34, 6.96], [-4.35, 4.34, 9.85], [-2.18, 6.51, 9.86], [-2.17, 6.52, 13.06], [-4.35, 4.35, 13.06], [-4.35, 4.35, 16.14], [-2.17, 6.52, 16.14], [-2.17, 6.52, 19.21], [-4.35, 4.35, 19.21], [-4.35, 4.35, 22.28], [-2.17, 6.52, 22.28], [-2.26, 6.56, 25.24], [-4.28, 4.29, 25.2], [-5.67, 5.27, 28.12], [-2.96, 7.25, 28.39], [-6.52, 6.52, 6.98], [-4.35, 8.68, 6.96], [-4.35, 8.69, 9.85], [-6.52, 6.51, 9.86], [-6.52, 6.52, 13.06], [-4.35, 8.69, 13.06], [-4.35, 8.69, 16.14], [-6.52, 6.52, 16.14], [-6.52, 6.52, 19.21], [-4.35, 8.69, 19.21], [-4.35, 8.69, 22.28], [-6.52, 6.52, 22.28], [-6.64, 6.63, 25.24], [-4.3, 8.71, 25.2], [-5.85, 8.91, 28.87], [-8.03, 6.37, 29.39], [2.17, 2.17, 6.98], [-8.69, 13.03, 6.96], [4.34, 4.34, 9.85], [2.17, 2.17, 9.86], [2.17, 2.17, 13.06], [0.0, 0.0, 13.06], [0.0, 0.0, 16.14], [2.17, 2.17, 16.14], [2.17, 2.17, 19.21], [0.0, 0.0, 19.21], [0.0, 0.0, 22.28], [2.17, 2.17, 22.28], [2.08, 2.3, 25.74], [-8.68, 13.02, 25.27], [-0.92, 1.01, 29.65], [1.59, 2.91, 28.47], [-2.18, 2.17, 6.98], [-0.0, 4.34, 6.96], [-0.0, 4.34, 9.85], [-2.18, 2.17, 9.86], [-2.17, 2.17, 13.06], [-0.0, 4.35, 13.06], [-0.0, 4.35, 16.14], [-2.17, 2.17, 16.14], [-2.17, 2.17, 19.21], [-0.0, 4.35, 19.21], [-0.0, 4.35, 22.28], [-2.17, 2.17, 22.28], [-2.17, 2.18, 25.21], [-0.01, 4.34, 25.15], [-0.54, 4.99, 28.49], [-2.94, 3.06, 28.79], [-9.02, 11.32, 48.99], [-7.81, 10.11, 49.04], [-1.16, 1.29, 48.32], [-8.36, 8.48, 48.42], [-12.88, 8.67, 48.41], [-7.08, 7.2, 48.19], [-5.45, 7.74, 47.58], [-1.85, 4.14, 47.31], [-4.16, 6.46, 47.33], [-0.53, 2.83, 47.47], [-7.99, 12.46, 46.53], [-2.62, 7.09, 46.64], [-1.24, 5.71, 46.58], [-6.67, 11.14, 46.54], [-0.04, 2.34, 45.66], [-7.28, 9.57, 45.69], [-11.74, 9.7, 45.7], [-5.94, 8.24, 45.67], [-4.4, 8.86, 44.82], [-0.78, 5.25, 44.77], [-3.04, 7.51, 44.78], [0.57, 3.9, 44.81], [-9.09, 11.38, 43.9], [-3.69, 5.98, 43.92], [-2.32, 4.61, 43.92], [-7.75, 10.04, 43.9], [-1.13, 1.26, 43.03], [-8.38, 8.5, 43.03], [-12.82, 8.6, 43.03], [-7.02, 7.15, 43.03], [-5.48, 7.78, 42.14], [-1.86, 4.15, 42.14], [-4.13, 6.42, 42.14], [-0.5, 2.8, 42.14], [-8.01, 12.48, 41.25], [-2.58, 7.05, 41.25], [-1.23, 5.69, 41.25], [-6.66, 11.13, 41.25], [-0.05, 2.34, 40.37], [-7.29, 9.58, 40.37], [-11.73, 9.68, 40.37], [-5.94, 8.23, 40.37], [-4.39, 8.86, 39.48], [-0.77, 5.24, 39.48], [-3.04, 7.51, 39.48], [0.58, 3.89, 39.48], [-9.1, 11.4, 38.59], [-3.67, 5.96, 38.6], [-2.31, 4.61, 38.6], [-7.74, 10.04, 38.59], [-1.13, 1.26, 37.71], [-8.38, 8.5, 37.71], [-12.82, 8.6, 37.71], [-7.02, 7.15, 37.71], [-5.48, 7.78, 36.82], [-1.86, 4.15, 36.82], [-4.13, 6.42, 36.82], [-0.5, 2.8, 36.82], [-8.03, 12.49, 35.92], [-2.58, 7.04, 35.94], [-1.23, 5.69, 35.94], [-6.66, 11.12, 35.93], [-0.04, 2.35, 35.04], [-7.29, 9.58, 35.06], [-11.72, 9.68, 35.06], [-5.93, 8.24, 35.04], [-4.38, 8.87, 34.16], [-0.75, 5.21, 34.16], [-3.05, 7.51, 34.16], [0.59, 3.87, 34.14], [-9.12, 11.42, 33.22], [-3.65, 5.95, 33.29], [-2.32, 4.6, 33.3], [-7.75, 10.02, 33.29], [-1.13, 1.26, 32.47], [-8.35, 8.47, 32.45], [-12.86, 8.64, 32.53], [-6.98, 7.15, 32.38], [-5.44, 7.79, 31.45], [-1.78, 4.1, 31.53], [-4.11, 6.41, 31.49], [-0.53, 2.76, 31.56], [-2.49, 6.94, 30.66], [-1.18, 5.65, 30.73], [-11.19, 9.15, 48.99], [-9.98, 7.94, 49.04], [1.01, 3.46, 48.32], [-6.18, 10.66, 48.42], [-10.71, 10.84, 48.41], [-4.91, 9.38, 48.19], [-7.62, 5.57, 47.58], [0.33, 6.32, 47.31], [-6.34, 4.29, 47.33], [1.65, 5.0, 47.47], [-10.16, 10.29, 46.53], [-4.8, 4.92, 46.64], [-3.41, 3.53, 46.58], [-8.84, 8.96, 46.54], [2.13, 4.52, 45.66], [-9.45, 7.4, 45.69], [-9.57, 11.87, 45.7], [-8.12, 6.07, 45.67], [-6.57, 6.69, 44.82], [-2.95, 3.08, 44.77], [-5.21, 5.33, 44.78], [-1.6, 1.73, 44.81], [-11.26, 9.21, 43.9], [-1.52, 8.16, 43.92], [-0.14, 6.78, 43.92], [-9.92, 7.87, 43.9], [1.04, 3.43, 43.03], [-6.2, 10.67, 43.03], [-10.65, 10.77, 43.03], [-4.85, 9.32, 43.03], [-7.65, 5.6, 42.14], [0.32, 6.32, 42.14], [-6.3, 4.25, 42.14], [1.67, 4.97, 42.14], [-10.19, 10.31, 41.25], [-4.75, 4.88, 41.25], [-3.4, 3.52, 41.25], [-8.83, 8.95, 41.25], [2.13, 4.52, 40.37], [-9.46, 7.41, 40.37], [-9.56, 11.86, 40.37], [-8.11, 6.06, 40.37], [-6.57, 6.69, 39.48], [-2.94, 3.07, 39.48], [-5.22, 5.34, 39.48], [-1.59, 1.71, 39.48], [-11.27, 9.22, 38.59], [-1.5, 8.14, 38.6], [-0.14, 6.78, 38.6], [-9.92, 7.87, 38.59], [1.04, 3.43, 37.71], [-6.2, 10.67, 37.71], [-10.65, 10.77, 37.71], [-4.85, 9.32, 37.71], [-7.65, 5.6, 36.82], [0.32, 6.32, 36.82], [-6.3, 4.25, 36.82], [1.67, 4.97, 36.82], [-10.19, 10.31, 35.93], [-4.75, 4.87, 35.94], [-3.41, 3.53, 35.96], [-8.83, 8.94, 35.93], [2.12, 4.5, 35.04], [-9.47, 7.41, 35.05], [-9.56, 11.84, 35.06], [-8.1, 6.07, 35.04], [-6.55, 6.69, 34.17], [-2.94, 3.06, 34.19], [-5.21, 5.34, 34.16], [-1.61, 1.73, 34.25], [-11.31, 9.25, 33.23], [-1.48, 8.11, 33.29], [-0.13, 6.79, 33.31], [-9.93, 7.85, 33.25], [1.07, 3.39, 32.24], [-6.23, 10.66, 32.4], [-10.63, 10.75, 32.38], [-4.83, 9.34, 32.36], [-7.61, 5.6, 31.52], [0.38, 6.25, 31.53], [-6.31, 4.22, 31.49], [1.71, 5.0, 31.56], [-4.73, 4.83, 30.67], [-3.39, 3.51, 30.69]], "relaxed_positions_A": [[-6.52, 10.86, 6.98], [-8.69, 8.68, 6.96], [-8.69, 8.69, 9.85], [-6.52, 10.86, 9.86], [-6.52, 10.86, 13.06], [-8.69, 8.69, 13.06], [-8.69, 8.69, 16.14], [-6.52, 10.86, 16.14], [-6.52, 10.86, 19.21], [-8.69, 8.69, 19.21], [-8.69, 8.69, 22.28], [-6.52, 10.86, 22.28], [-6.55, 10.9, 25.23], [-8.7, 8.69, 25.31], [-9.7, 9.83, 30.36], [-7.03, 11.28, 30.24], [-2.18, 6.52, 6.98], [-4.35, 4.34, 6.96], [-4.35, 4.34, 9.85], [-2.18, 6.51, 9.86], [-2.17, 6.52, 13.06], [-4.35, 4.35, 13.06], [-4.35, 4.35, 16.14], [-2.17, 6.52, 16.14], [-2.17, 6.52, 19.21], [-4.35, 4.35, 19.21], [-4.35, 4.35, 22.28], [-2.17, 6.52, 22.28], [-2.21, 6.52, 25.2], [-4.33, 4.31, 25.21], [-5.63, 5.26, 28.04], [-2.86, 7.21, 28.32], [-6.52, 6.52, 6.98], [-4.35, 8.68, 6.96], [-4.35, 8.69, 9.85], [-6.52, 6.51, 9.86], [-6.52, 6.52, 13.06], [-4.35, 8.69, 13.06], [-4.35, 8.69, 16.14], [-6.52, 6.52, 16.14], [-6.52, 6.52, 19.21], [-4.35, 8.69, 19.21], [-4.35, 8.69, 22.28], [-6.52, 6.52, 22.28], [-6.6, 6.6, 25.21], [-4.35, 8.72, 25.21], [-5.91, 8.9, 28.8], [-8.05, 6.34, 29.29], [2.17, 2.17, 6.98], [-8.69, 13.03, 6.96], [4.34, 4.34, 9.85], [2.17, 2.17, 9.86], [2.17, 2.17, 13.06], [0.0, 0.0, 13.06], [0.0, 0.0, 16.14], [2.17, 2.17, 16.14], [2.17, 2.17, 19.21], [0.0, 0.0, 19.21], [0.0, 0.0, 22.28], [2.17, 2.17, 22.28], [2.21, 2.15, 25.51], [-8.69, 13.03, 25.28], [-0.96, 1.07, 29.58], [2.0, 2.47, 28.48], [-2.18, 2.17, 6.98], [-0.0, 4.34, 6.96], [-0.0, 4.34, 9.85], [-2.18, 2.17, 9.86], [-2.17, 2.17, 13.06], [0.0, 4.35, 13.06], [0.0, 4.35, 16.14], [-2.17, 2.17, 16.14], [-2.17, 2.17, 19.21], [0.0, 4.35, 19.21], [0.0, 4.35, 22.28], [-2.17, 2.17, 22.28], [-2.15, 2.15, 25.2], [-0.01, 4.34, 25.21], [-0.48, 4.94, 28.58], [-2.94, 3.06, 28.74], [-9.03, 11.33, 48.95], [-7.82, 10.12, 49.0], [-1.17, 1.3, 48.28], [-8.36, 8.5, 48.37], [-12.89, 8.68, 48.36], [-7.09, 7.22, 48.15], [-5.46, 7.76, 47.54], [-1.85, 4.16, 47.27], [-4.17, 6.47, 47.29], [-0.53, 2.84, 47.42], [-7.99, 12.47, 46.48], [-2.63, 7.1, 46.6], [-1.24, 5.72, 46.53], [-6.68, 11.15, 46.49], [-0.05, 2.36, 45.62], [-7.29, 9.59, 45.64], [-11.75, 9.71, 45.65], [-5.95, 8.25, 45.62], [-4.41, 8.88, 44.78], [-0.79, 5.26, 44.72], [-3.05, 7.52, 44.74], [0.56, 3.91, 44.76], [-9.1, 11.4, 43.86], [-3.7, 6.0, 43.88], [-2.32, 4.63, 43.87], [-7.76, 10.06, 43.86], [-1.14, 1.27, 42.98], [-8.38, 8.51, 42.98], [-12.83, 8.61, 42.98], [-7.03, 7.16, 42.98], [-5.49, 7.79, 42.1], [-1.87, 4.17, 42.1], [-4.14, 6.44, 42.1], [-0.51, 2.82, 42.1], [-8.02, 12.5, 41.21], [-2.59, 7.06, 41.21], [-1.23, 5.71, 41.21], [-6.67, 11.14, 41.21], [-0.06, 2.36, 40.32], [-7.3, 9.6, 40.32], [-11.74, 9.7, 40.32], [-5.94, 8.25, 40.32], [-4.4, 8.88, 39.44], [-0.78, 5.25, 39.44], [-3.05, 7.52, 39.44], [0.57, 3.9, 39.44], [-9.11, 11.41, 38.55], [-3.68, 5.98, 38.55], [-2.32, 4.62, 38.55], [-7.75, 10.05, 38.55], [-1.14, 1.27, 37.66], [-8.38, 8.51, 37.67], [-12.83, 8.61, 37.66], [-7.03, 7.16, 37.66], [-5.49, 7.79, 36.78], [-1.87, 4.17, 36.78], [-4.14, 6.44, 36.78], [-0.51, 2.82, 36.78], [-8.03, 12.5, 35.88], [-2.59, 7.06, 35.89], [-1.23, 5.71, 35.9], [-6.67, 11.14, 35.88], [-0.05, 2.37, 34.99], [-7.3, 9.59, 35.02], [-11.73, 9.7, 35.02], [-5.94, 8.25, 34.99], [-4.39, 8.88, 34.1], [-0.76, 5.24, 34.11], [-3.06, 7.53, 34.11], [0.59, 3.89, 34.08], [-9.14, 11.42, 33.21], [-3.67, 5.96, 33.22], [-2.33, 4.61, 33.26], [-7.76, 10.04, 33.22], [-1.17, 1.29, 32.4], [-8.34, 8.46, 32.47], [-12.88, 8.66, 32.53], [-7.0, 7.17, 32.3], [-5.45, 7.81, 31.37], [-1.81, 4.12, 31.49], [-4.12, 6.43, 31.43], [-0.54, 2.78, 31.49], [-2.51, 6.96, 30.61], [-1.2, 5.68, 30.71], [-11.2, 9.16, 48.95], [-9.99, 7.95, 49.0], [1.0, 3.47, 48.28], [-6.19, 10.67, 48.37], [-10.72, 10.85, 48.36], [-4.92, 9.39, 48.15], [-7.63, 5.59, 47.54], [0.32, 6.33, 47.27], [-6.34, 4.3, 47.29], [1.64, 5.01, 47.42], [-10.17, 10.3, 46.48], [-4.8, 4.93, 46.6], [-3.42, 3.55, 46.53], [-8.85, 8.98, 46.49], [2.12, 4.53, 45.62], [-9.46, 7.42, 45.64], [-9.58, 11.88, 45.65], [-8.13, 6.08, 45.62], [-6.58, 6.71, 44.78], [-2.96, 3.09, 44.72], [-5.22, 5.35, 44.74], [-1.61, 1.74, 44.76], [-11.27, 9.23, 43.86], [-1.53, 8.17, 43.88], [-0.15, 6.8, 43.87], [-9.93, 7.89, 43.86], [1.03, 3.45, 42.98], [-6.21, 10.68, 42.98], [-10.65, 10.78, 42.98], [-4.86, 9.33, 42.98], [-7.66, 5.62, 42.1], [0.31, 6.34, 42.1], [-6.31, 4.26, 42.1], [1.66, 4.99, 42.1], [-10.19, 10.32, 41.21], [-4.76, 4.89, 41.21], [-3.41, 3.53, 41.21], [-8.84, 8.97, 41.21], [2.12, 4.53, 40.32], [-9.47, 7.43, 40.32], [-9.57, 11.87, 40.32], [-8.12, 6.07, 40.32], [-6.57, 6.7, 39.44], [-2.95, 3.08, 39.44], [-5.22, 5.35, 39.44], [-1.6, 1.73, 39.44], [-11.28, 9.24, 38.55], [-1.5, 8.15, 38.55], [-0.15, 6.79, 38.55], [-9.93, 7.88, 38.55], [1.03, 3.45, 37.66], [-6.21, 10.68, 37.67], [-10.65, 10.78, 37.66], [-4.86, 9.33, 37.66], [-7.66, 5.62, 36.78], [0.31, 6.34, 36.78], [-6.31, 4.26, 36.78], [1.66, 4.99, 36.78], [-10.2, 10.33, 35.89], [-4.76, 4.89, 35.89], [-3.42, 3.54, 35.92], [-8.84, 8.96, 35.89], [2.1, 4.52, 34.99], [-9.47, 7.42, 35.01], [-9.57, 11.86, 35.02], [-8.11, 6.08, 35.0], [-6.56, 6.7, 34.12], [-2.96, 3.08, 34.14], [-5.23, 5.35, 34.1], [-1.61, 1.74, 34.19], [-11.29, 9.27, 33.2], [-1.5, 8.13, 33.23], [-0.14, 6.8, 33.26], [-9.93, 7.87, 33.21], [1.06, 3.41, 32.19], [-6.22, 10.67, 32.34], [-10.64, 10.77, 32.34], [-4.85, 9.36, 32.31], [-7.63, 5.61, 31.45], [0.35, 6.28, 31.49], [-6.32, 4.24, 31.44], [1.7, 5.01, 31.49], [-4.74, 4.85, 30.6], [-3.4, 3.52, 30.64]], "largest_force_eV_per_A": 0.014}, "notes_on_the_results": {"warnings": ["Spin–orbit coupling may close or invert PbSe's gap, so its edges may be out by a few tenths of an eV.", "The slab of SiC carries a field. The values are less sure for that.", "Alone, the slab of SiC has states deep in its gap, as a face that isn't fully reconstructed does. Its bare levels, the dipole and the work may therefore be far from a real surface's, and so may the line-up where the crystals hardly bond.", "The joined cell has next to no gap in r²SCAN, so the offsets depend on how the states there are filled.", "The joined cell has rearranged, moving an atom of Pb in PbSe by 2.5 Å, and another search could end elsewhere.", "The comparison with measurements had no search of the whole zone, and took every spin–orbit shift from r²SCAN, so it doesn't test how the edges of PbSe are found here."], "why_null": "Values of work_of_separation_J_per_m2, interface_dipole_eV, other_endings, valence_offset_eV, conduction_offset_eV, shortest_distance_across_A, alignment and bonding that aren't known to be sound are left out."}, "run_times": ["structure search with the learned potential PET-MAD and D3 (248 atoms): 924 s on 16 vCPUs (AMD EPYC).", "r²SCAN+rVV10 potentials and edges of a bulk crystal in our DFT code, 2 runs (2 to 12 atoms): 4 to 10 s each on 16 vCPUs (AMD EPYC).", "HSE06 band edges of a bulk crystal in our DFT code, 2 runs (2 to 12 atoms): 6 to 13 s each on 16 vCPUs (AMD EPYC, Intel Xeon).", "r²SCAN+rVV10 relaxation of a slab in our DFT code, 7 runs (80 to 248 atoms): 90 to 3,963 s each on 16 vCPUs (AMD EPYC, Intel Xeon).", "r²SCAN+rVV10 single point of a slab in our DFT code, 5 runs (80 to 248 atoms): 60 to 562 s each on 16 vCPUs (AMD EPYC).", "HSE06 band edges of PbSe, at listed points and over the zone, in our DFT code (2 atoms): 9 s on 16 vCPUs (Intel Xeon).", "HSE06 band edges of PbSe over the zone, without and with spin–orbit coupling, each started from r²SCAN, in our DFT code (2 atoms): 41 s on 16 vCPUs (Intel Xeon).", "HSE06 band edges of SiC, at listed points and over the zone, in our DFT code (12 atoms): 10 s on 16 vCPUs (AMD EPYC)."]}